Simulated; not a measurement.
{"formula": "Y2Pt6P", "space_group": "R-3m", "property": "Bader charges", "method": {"name": "r²SCAN, with Bader's analysis of the density", "program": "our DFT code", "known_error": "In our tests on over 100 crystals, our DFT code's and VASP's mean charges of an element differed by 0.01 e in the median, and by about 0.3 e at most, in perchlorates, where our DFT code's match a calculation with all the electrons."}, "notes": ["A Bader charge is not an oxidation state: in a salt it's usually smaller, and in an alloy it also counts how the atoms share the space.", "Our own script averages the atoms' charges, and gives any maximum of the density on a bond between two like atoms of a non-metal or metalloid to those atoms.", "Electrons between the atoms, as in an electride, count as an atom's unless the density has a maximum there.", "The values leave out spin–orbit coupling."], "values": {"mean_charges_e": {"Y": 1.86, "Pt": -0.67, "P": 0.28}, "mean_basin_volumes_Å3": {"Y": 13.6, "Pt": 19.7, "P": 11.7}}, "structure": {"cell": {"a": 5.631, "c": 17.12}, "sites": [["Y", "6c", 0, 0, 0.2793], ["Pt", "18h", 0.1664, 0.8336, 0.5665], ["P", "3a", 0, 0, 0]], "relaxed_in": "r²SCAN", "starting_structure": "a guess, made by putting other elements into another crystal's structure, and relaxing or resizing it with learned potentials"}, "ground_state": {"method": "r²SCAN", "program": "our DFT code", "energy_above_hull_meV_per_atom": 0, "magnetic_order": "none"}, "run_times": {"this_property": ["Our DFT code, r²SCAN single point with Bader charges (9 atoms, 675 k-points): 19 s on 4 vCPUs (AMD EPYC)."]}}